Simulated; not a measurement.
{"formula": "Ca3P14", "space_group": "P2_1/c", "property": "Bader charges", "method": {"name": "r²SCAN, with Bader's analysis of the density", "program": "our DFT code", "known_error": "In our tests on over 100 crystals, our DFT code's and VASP's mean charges of an element differed by 0.01 e in the median, and by about 0.3 e at most, in perchlorates, where our DFT code's match a calculation with all the electrons."}, "notes": ["Sites are numbered by element in the order of the structure's list, and are given only where an element's atoms differ by 0.05 e or more.", "A Bader charge is not an oxidation state: in a salt it's usually smaller, and in an alloy it also counts how the atoms share the space.", "Our own script averages the atoms' charges, and gives any maximum of the density on a bond between two like atoms of a non-metal or metalloid to those atoms.", "The remaining notes are on the crystal's structure and ground state.", "The gap in r²SCAN is typically 20 to 30% too narrow, by our tests."], "caution": "The crystal's structure or ground state is in some doubt; see the notes after the results.", "values": {"mean_charges_e": {"Ca": 1.52, "P": -0.33}, "charges_of_unlike_sites_e": {"P1": -0.17, "P2": -0.22, "P3": -0.49, "P4": -0.27, "P5": -0.1, "P6": -0.43, "P7": -0.61}, "mean_basin_volumes_Å3": {"Ca": 15.2, "P": 24.4}}, "structure": {"cell": {"a": 6.24, "b": 12.8, "c": 11.751, "beta": 124.45}, "sites": [["Ca", "2a", 0, 0, 0], ["Ca", "4e", 0.3238, 0.1477, 0.4305], ["P", "4e", 0.0352, 0.6388, 0.8701], ["P", "4e", 0.1758, 0.5138, 0.1778], ["P", "4e", 0.2052, 0.2437, 0.1216], ["P", "4e", 0.2089, 0.078, 0.8466], ["P", "4e", 0.415, 0.6867, 0.7318], ["P", "4e", 0.4223, 0.6565, 0.5506], ["P", "4e", 0.4706, 0.5246, 0.808]], "relaxed_in": "r²SCAN", "starting_structure": "a guess, made by putting other elements into another crystal's structure, and relaxing or resizing it with learned potentials"}, "ground_state": {"method": "r²SCAN", "program": "our DFT code", "energy_above_hull_meV_per_atom": 40, "magnetic_order": "none"}, "notes_on_the_results": {"notes": ["The remaining notes are on the crystal's structure and ground state.", "The crystal's relaxation moved far from the starting structure."]}, "run_times": {"this_property": ["Our DFT code, r²SCAN single point with Bader charges (34 atoms, 48 k-points): 21 s on 16 vCPUs (AMD EPYC)."]}}